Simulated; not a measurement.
{"series": "Ordered monolayers: R = pentafluorophenyl; bare RuAl(110); 2.66 molecules per nm²", "what_changes": "the head", "about": "These values are gathered from the members' own records, and the series may have further members that aren't given here. A pair of members is compared in the methods that have both. The methods disagree on it if two put it in opposite orders, each by more than any stated margin, and it's otherwise too close to tell if one is within that margin. Signs are counted likewise. A percentage is null where the mean size is within the margin. Agreement between methods doesn't show that they're right.", "quantities": [{"quantity": "the energy of the equation, per molecule, in eV", "methods_and_checks": ["Plane-wave PAW DFT in VASP 6.6.1, at 0 K with no vibrations. rev-vdW-DF2 relaxed the structures, and r²SCAN+rVV10, optB88-vdW and BEEF-vdW are single points on those. These calculations missed our marks against measured monolayers, as their changes of work function are off by 69 to 87%, mostly too negative, and their energies are unchecked. A second, harder search of 55 random layers found a packing over 0.1 eV lower for 3 of them, by up to 0.3 eV (16%). It moved their changes of work function, which depend strongly on the packing, by about 0.14 eV (12%) on average, and by up to 1.6 eV."], "members": [{"member": "R–COOH → RCOO* + ½ H₂", "note": "A ring has leant over, and binds the metal through its own carbons, so its values are unlike an upright layer's, which in BEEF-vdW is often the lower.", "rev-vdW-DF2": -1.81, "r²SCAN+rVV10": -2.07, "optB88-vdW": -1.95, "BEEF-vdW": -1.05}, {"member": "R–PO(OH)₂ → RPO₃H* + ½ H₂", "note": "A ring has leant over, and binds the metal through its own carbons, so its values are unlike an upright layer's, which in BEEF-vdW is often the lower.", "rev-vdW-DF2": -2.24, "r²SCAN+rVV10": -2.45, "optB88-vdW": -2.37, "BEEF-vdW": -1.31}, {"member": "R–SH → RS* + ½ H₂", "note": "A ring has leant over, and binds the metal through its own carbons, so its values are unlike an upright layer's, which in BEEF-vdW is often the lower. Another packing fell 1.14 eV a molecule lower in rev-vdW-DF2, as its C–F bond parted, so this layer may not last.", "rev-vdW-DF2": -2.53, "r²SCAN+rVV10": -2.76, "optB88-vdW": -2.47, "BEEF-vdW": -1.79}], "agreement": {"margin": 0.1, "all methods": {"on_each_member's_sign": {"agree": 3, "disagree": 0}, "on_each_pair's_order": {"agree": 2, "disagree": 0, "too_close_to_tell": 1}}, "r²SCAN+rVV10 against rev-vdW-DF2": {"on_each_member's_sign": {"agree": 3, "disagree": 0}, "on_each_pair's_order": {"agree": 3, "disagree": 0}, "mean_difference": -0.233, "mean_absolute_difference_as_percent_of_the_mean_size": 10.6, "mean_absolute_difference_in_changes_between_members_as_percent_of_their_mean_size": 6.9}, "optB88-vdW against rev-vdW-DF2": {"on_each_member's_sign": {"agree": 3, "disagree": 0}, "on_each_pair's_order": {"agree": 2, "disagree": 0, "too_close_to_tell": 1}, "mean_difference": -0.07, "mean_absolute_difference_as_percent_of_the_mean_size": 5.0, "mean_absolute_difference_in_changes_between_members_as_percent_of_their_mean_size": 27.8}, "BEEF-vdW against rev-vdW-DF2": {"on_each_member's_sign": {"agree": 3, "disagree": 0}, "on_each_pair's_order": {"agree": 3, "disagree": 0}, "mean_difference": 0.81, "mean_absolute_difference_as_percent_of_the_mean_size": 36.9, "mean_absolute_difference_in_changes_between_members_as_percent_of_their_mean_size": 26.4}}}, {"quantity": "the change of work function, in eV", "methods_and_checks": ["Plane-wave PAW DFT in VASP 6.6.1, at 0 K with no vibrations. rev-vdW-DF2 relaxed the structures, and r²SCAN+rVV10, optB88-vdW and BEEF-vdW are single points on those. These calculations missed our marks against measured monolayers, as their changes of work function are off by 69 to 87%, mostly too negative, and their energies are unchecked. A second, harder search of 55 random layers found a packing over 0.1 eV lower for 3 of them, by up to 0.3 eV (16%). It moved their changes of work function, which depend strongly on the packing, by about 0.14 eV (12%) on average, and by up to 1.6 eV."], "members": [{"member": "R–COOH → RCOO* + ½ H₂", "note": "A ring has leant over, and binds the metal through its own carbons, so its values are unlike an upright layer's, which in BEEF-vdW is often the lower.", "rev-vdW-DF2": 0.21, "r²SCAN+rVV10": 0.14, "optB88-vdW": 0.26, "BEEF-vdW": 0.33}, {"member": "R–PO(OH)₂ → RPO₃H* + ½ H₂", "note": "A ring has leant over, and binds the metal through its own carbons, so its values are unlike an upright layer's, which in BEEF-vdW is often the lower.", "rev-vdW-DF2": 0.5, "r²SCAN+rVV10": 0.48, "optB88-vdW": 0.55, "BEEF-vdW": 0.67}, {"member": "R–SH → RS* + ½ H₂", "note": "A ring has leant over, and binds the metal through its own carbons, so its values are unlike an upright layer's, which in BEEF-vdW is often the lower. Another packing fell 1.14 eV a molecule lower in rev-vdW-DF2, as its C–F bond parted, so this layer may not last.", "rev-vdW-DF2": 0.49, "r²SCAN+rVV10": 0.47, "optB88-vdW": 0.56, "BEEF-vdW": 0.65}], "agreement": {"margin": 0.3, "all methods": {"on_each_member's_sign": {"agree": 2, "disagree": 0, "too_close_to_tell": 1}, "on_each_pair's_order": {"agree": 0, "disagree": 0, "too_close_to_tell": 3}}, "r²SCAN+rVV10 against rev-vdW-DF2": {"on_each_member's_sign": {"agree": 2, "disagree": 0, "too_close_to_tell": 1}, "on_each_pair's_order": {"agree": 0, "disagree": 0, "too_close_to_tell": 3}, "mean_difference": -0.0367, "mean_absolute_difference_as_percent_of_the_mean_size": 9.2, "mean_absolute_difference_in_changes_between_members_as_percent_of_their_mean_size": null}, "optB88-vdW against rev-vdW-DF2": {"on_each_member's_sign": {"agree": 2, "disagree": 0, "too_close_to_tell": 1}, "on_each_pair's_order": {"agree": 0, "disagree": 0, "too_close_to_tell": 3}, "mean_difference": 0.0567, "mean_absolute_difference_as_percent_of_the_mean_size": 14.2, "mean_absolute_difference_in_changes_between_members_as_percent_of_their_mean_size": null}, "BEEF-vdW against rev-vdW-DF2": {"on_each_member's_sign": {"agree": 2, "disagree": 0, "too_close_to_tell": 1}, "on_each_pair's_order": {"agree": 0, "disagree": 0, "too_close_to_tell": 3}, "mean_difference": 0.15, "mean_absolute_difference_as_percent_of_the_mean_size": 37.5, "mean_absolute_difference_in_changes_between_members_as_percent_of_their_mean_size": null}}}]}